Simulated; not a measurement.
{"reaction": "HfF4 + SiCl(CH3)3 → HfClF3 + SiF(CH3)3", "what": "Exchange of ligands in the gas: F on Hf changes places with Cl on the Si of SiCl(CH3)3.", "about": "One reaction of two uncharged molecules in the gas. The first is a precursor for atomic layer or chemical vapour deposition, a fragment of one or the product of its earlier exchanges, and the other a co-reactant, etchant, by-product or radical that it may meet. Such reactions run where doses overlap, and are only analogues of those on a surface. The reaction was listed by rule, so the same pair may react faster in another way, and its molecules may never have been made. Each is taken as a monomer, though some, such as BH3 and many of Al's, dimerise. Formulas show which atoms are joined, and no multiple bonds.", "method": {"program": "PySCF 2.15.1, in Gaussian basis sets with density fitting. Elements beyond Kr have scalar-relativistic core potentials, and lighter ones no relativity.", "search": "The learned potential OrbMol-v2 searched each molecule's shapes, conformers and spins. It sought the path from random guesses with the bonds half made, and by drawing the free molecules together, and followed each saddle down on both sides. Isomers of one complex are taken to interconvert freely.", "structures": "The lowest few forms of each molecule and the lowest path's saddles were relaxed in ωB97X-D3(BJ), in def2-TZVP with def2-SVP on C and H. So were that path's intermediates, and the reactants' complex and the deepest one where the potential binds them by over 34 kJ/mol, in one whole spin. That functional also gave the harmonic vibrations (by finite differences), the dipoles, the Mayer bond orders and the Hirshfeld charges, whose free atoms are spherical, spin-restricted Hartree–Fock ones.", "energies": "Single points on those structures in def2-TZVPD, with no counterpoise correction. ωB97M-V is the main method, and each molecule has the spin that is lowest in it. Open shells are unrestricted, and so is a singlet saddle, pair's complex or molecule with a partly filled d shell, where ωB97X-D3(BJ) finds that lower. Those states were tested for stability only in that functional, from which the others start. The d⁰ molecules of Cr, Ru and Os were tested too, unless a doubt says otherwise, but are taken as open shells only where all four functionals prefer that by 8 kJ/mol or more, since exact exchange favours it. Other singlet molecules are restricted and untested. r²SCAN has no exact exchange, and usually puts barriers too low. Spin–orbit coupling is left out, but for the levels of free O, OH and halogen atoms, which are from separate first-order PBE0 runs in our DFT code.", "CCSD(T)": "On restricted Hartree–Fock orbitals with a frozen core, in def2-TZVPP, plus MP2's change on going to def2-QZVPP. It isn't extrapolated to a complete basis. Transition metals' outer s and p shells, and the d shells of Ga to Br and In to I, are correlated in these valence bases with no counterpoise correction, which overbinds their saddles and complexes (by up to 26 kJ/mol, or 39%, in a few tests in MP2).", "thermal_terms": "Ideal gases at 1 bar, of rigid rotors with unscaled harmonic vibrations, each in one conformer. The entropy of modes under about 100 cm⁻¹ is damped by Grimme's formula. All the methods share these terms.", "rates": "Transition-state theory from the free reactants over each saddle, with Eckart's tunnelling. That is in series with their meeting, as hard spheres 5 Å across, and with the products' parting, by detailed balance with such a meeting (or for a single product, with its falling apart at kT/h). They're forward rates, in the limit of high pressure, with any complex in a steady state. An error of 10 kJ/mol changes one eightfold at 300 °C. The shared entropies' error can be tenfold too, and isn't in the spread."}, "known_errors": ["Against measurements on small molecules, ωB97M-V missed three of our five marks. Its reaction enthalpies are off by 7 kJ/mol on average (8%) in 27 cases with no transition metal, which passed, and by 20 (24%) in 14 with one, which missed. Its 16 rates of abstraction are off threefold on average, which passed. Its 12 other rates are off twentyfold, and their changes between like cases by 106%, which missed. The worst are its only two of transition metals: Ti(NMe2)4 with NH3 is ten million times too slow, for no known reason, and Fe(CO)4 with H2, which changes spin, 20,000 times too fast. Its 20 activation energies are off by 7 kJ/mol (42%), which missed. In that order CCSD(T), which lacks that Ti case, is off by 6%, 16%, elevenfold, eightfold and 21%. Four more cases have no calculated rate. Nearly all the rates are of silanes and germanes, and none is of Mo, W, Ru, Rh or Ir, nor of an exchange between centres, a silylation, an addition to an oxo or a transfer of O.", "In 47 random cases with a rate, most of them small, a separate search from other random starts gave one over ten times higher in 1 (2%), by 300,000 times, and over ten times lower in 2.", "DFT refines only the potential's lowest saddle for a stage, unless that fails. "], "molecules": {"HfF4": {"spin": "singlet", "reacting_bonds": ["Hf–F 1.90 Å, order 0.98"], "charges_e": ["Hf +1.07"], "dipole_D": 0.01, "symmetry_number": 12}, "SiCl(CH3)3": {"spin": "singlet", "reacting_bonds": ["Si–Cl 2.08 Å, order 1.09"], "charges_e": ["Si +0.39"], "dipole_D": 2.32, "symmetry_number": 3}, "HfClF3": {"spin": "singlet", "reacting_bonds": ["Hf–Cl 2.34 Å, order 1.08"], "charges_e": ["Hf +0.96"], "dipole_D": 0.05, "symmetry_number": 3}, "SiF(CH3)3": {"spin": "singlet", "reacting_bonds": ["Si–F 1.62 Å, order 1.07"], "charges_e": ["Si +0.45"], "dipole_D": 1.9, "symmetry_number": 3}}, "reaction_enthalpy_at_298_K_kJ_mol": {"ωB97M-V": -17.6, "PW6B95-D3(BJ)": -19.2, "PBE0-D3(BJ)": -15.0, "r²SCAN-D4": -18.9, "CCSD(T)": -20.5, "range": "5.5 kJ/mol, 30% of their mean size", "signs": "agree"}, "of_which_zero_point_kJ_mol": 0.2, "reaction_entropy_at_298_K_J_mol_K": 12.7, "ωB97M-V_reaction_free_energy_at_1_bar_kJ_mol": {"100 °C": -22.2, "200 °C": -23.3, "300 °C": -24.2, "400 °C": -25.2}, "paths": [{"whole_spin": "singlet", "tries": 128, "path": "The lowest found. A lower one may exist.", "stages": [{"saddle_between": "the reactants' complex and the products' complex, by descents on the potential, whose saddle is like this one", "imaginary_mode_cm-1": "156i", "enthalpy_over_the_free_reactants_at_298_K_kJ_mol": {"ωB97M-V": 26.7, "PW6B95-D3(BJ)": 29.0, "PBE0-D3(BJ)": 36.1, "r²SCAN-D4": 30.1, "range": "9.4 kJ/mol, 31% of their mean size", "signs": "agree"}, "of_which_zero_point_kJ_mol": 3.2, "entropy_at_298_K_J_mol_K": -155.9, "parting": ["Hf–F 2.09 Å, order 0.48", "Si–Cl 2.50 Å, order 0.48"], "forming": ["Hf–Cl 2.50 Å, order 0.63", "Si–F 1.95 Å, order 0.45"], "charge_on_the_first_reactants_atoms_e": -0.13, "structure_Å": "Hf 0.00 0.00 0.00; F 0.99 1.61 -0.23; F -1.68 0.03 -0.89; F -0.55 0.20 1.82; F 0.94 -0.87 -1.66; C 0.28 -3.18 -2.76; H 0.49 -4.15 -3.23; H 0.04 -2.43 -3.53; H -0.62 -3.31 -2.13; Si 1.72 -2.66 -1.70; C 2.37 -4.25 -0.94; H 2.78 -4.85 -1.76; H 3.18 -4.06 -0.22; H 1.59 -4.83 -0.44; C 3.22 -1.85 -2.43; H 3.90 -2.62 -2.84; H 3.77 -1.32 -1.64; H 2.97 -1.12 -3.21; Cl 1.04 -2.17 0.66"}], "lowest_complexes_found": [{"what": "the products' complex", "enthalpy_over_the_free_reactants_at_298_K_kJ_mol": {"ωB97M-V": -81.8, "PW6B95-D3(BJ)": -80.3, "PBE0-D3(BJ)": -72.5, "r²SCAN-D4": -79.5, "range": "9.3 kJ/mol, 12% of their mean size", "signs": "agree"}, "entropy_at_298_K_J_mol_K": -141.2, "parting": ["Hf–F 2.29 Å, order 0.24", "Si–Cl 3.79 Å, order 0.00"], "forming": ["Hf–Cl 2.38 Å, order 0.98", "Si–F 1.68 Å, order 0.77"], "charge_on_the_first_reactants_atoms_e": -0.11}, {"what": "the reactants' complex", "enthalpy_over_the_free_reactants_at_298_K_kJ_mol": {"ωB97M-V": -43.5, "PW6B95-D3(BJ)": -43.4, "PBE0-D3(BJ)": -39.0, "r²SCAN-D4": -42.0, "range": "4.5 kJ/mol, 11% of their mean size", "signs": "agree"}, "entropy_at_298_K_J_mol_K": -142.8, "parting": ["Hf–F 1.93 Å, order 0.89", "Si–Cl 2.14 Å, order 0.86"], "forming": ["Hf–Cl 2.77 Å, order 0.30", "Si–F 3.38 Å, order 0.00"], "charge_on_the_first_reactants_atoms_e": -0.24}]}], "rates": {"°C": [100, 200, 300, 400], "log10_rate_constant_cm3_per_molecule_and_s": {"ωB97M-V": [-18.4, -17.6, -17.0, -16.6], "PW6B95-D3(BJ)": [-18.7, -17.8, -17.2, -16.7], "PBE0-D3(BJ)": [-19.7, -18.6, -17.8, -17.3], "r²SCAN-D4": [-18.9, -17.9, -17.3, -16.8], "range": [1.3, 1.0, 0.8, 0.7]}, "ωB97M-V_log10_chance_per_collision": [-8.8, -8.0, -7.5, -7.1], "ωB97M-V_limited_at_300_°C_by": "a saddle", "ωB97M-V_tunnelling_factor_at_the_highest_saddle": [1.0, 1.0, 1.0, 1.0]}, "run_times": ["search over shapes, conformers and spins, with the learned potential OrbMol-v2, 4 runs (5 to 14 atoms): 14 to 29 s each on 4 vCPUs (AMD EPYC, Intel Xeon).", "ωB97X-D3(BJ) relaxations and vibrations, and single points in four functionals, in PySCF, 4 runs (5 to 14 atoms): 80 to 279 s each on 8 vCPUs (AMD EPYC, Intel Xeon).", "search for a reaction's path, with the learned potential OrbMol-v2, 2 runs (19 atoms): 552 to 691 s each on 16 vCPUs (AMD EPYC).", "ωB97X-D3(BJ) saddle search and vibrations, and single points in four functionals, in PySCF (19 atoms): 2,002 s on 16 vCPUs (AMD EPYC).", "ωB97X-D3(BJ) relaxation of a complex, its vibrations, and single points in four functionals, in PySCF, 2 runs (19 atoms): 1,088 to 1,511 s each on 16 vCPUs (AMD EPYC).", "CCSD(T) in a triple-zeta basis, and MP2 in that and a quadruple-zeta one, in PySCF, 3 runs (5 to 14 atoms): 209 to 721 s each on 8 vCPUs (AMD EPYC).", "CCSD(T) in a triple-zeta basis, and MP2 in that and a quadruple-zeta one, in PySCF (14 atoms): 504 s on 16 vCPUs (AMD EPYC)."]}